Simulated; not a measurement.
{"material": "Cmc2₁ Ag₂GeS₃(100) on Cmcm CaSO₄(100)", "family": "junctions of semiconductors and insulators", "design": {"substrate": "CaSO4", "film": "Ag2GeS3", "fit": 1}, "method": "One abrupt interface between two stoichiometric slabs in vacuum, at 0 K, with the film strained to the substrate. Indices are on the axes of each space group's standard setting. Each crystal was relaxed beforehand in r²SCAN+rVV10 in VASP. The learned potential PET-MAD ranked its faces and endings, and with D3 chose the arrangement, and but for magnetic metals and some other magnets set the film's thinning and inner displacements and each slab's far face, which DFT holds as they are. r²SCAN+rVV10 in our DFT code (PAW, 480 eV, dipole correction) relaxed up to 6 Å on each side of the interface, and the same atoms of each slab alone, for up to three pairs of endings. The values are those of the pair with the highest work of separation less the cost of its two cuts, which is the potential's less what the bare slabs gain in DFT. Band edges are those of the unstrained bulk crystals in HSE06, plus any spin–orbit shift from r²SCAN in VASP, lined up by the atoms' potentials in each slab's middle, and followed to the interface along any field there.", "check_against_measurements": {"summary": "The valence offsets were compared with published measurements on 103 pairs, whatever face was measured, and the conduction offsets on 40, many of them derived from measured gaps. They were 0.91 and 0.93 eV off (root mean square). Half of the valence offsets were within 0.38 eV, but 19 missed by over 1 eV, and the worst by 3.9 eV. Sorted afterwards, those with a face that is said to be made neutral by a partly filled plane, or with a warning of a field, did no better than predicting no change, and those with a gap of over 6 eV were about 1.2 eV off. The work and the dipole are unchecked. About a fifth of the library was added after this comparison: most of its magnets, ordered alloys and semimetals, every crystal of over 24 atoms, and those with Pr, Nd or a noble gas.", "properties": {"valence offset": {"bar": "missed, with a mean error in a change of 0.92 eV, against a bar of 0.35 and 1.76 for predicting no change", "least_change_taken_as_resolved": "0.95 eV"}, "conduction offset": {"bar": "missed, with a mean error in a change of 0.70 eV, against a bar of 0.35 and 1.42 for predicting no change", "least_change_taken_as_resolved": "0.95 eV"}}}, "warnings": ["Nothing tests how far the two crystals would react in time, or whether this interface could be grown. Other faces, endings or oxygen contents can give very different values."], "substrate": {"formula": "CaSO4", "space_group": "Cmcm", "lattice_lengths_A": [6.945, 6.18, 6.971], "face": "(100)", "cells_in_the_ending": 1, "outer_planes_before_relaxing": "O₂, Ca₂S₂O₄ at 1.2 Å, O₂ at 2.4 Å", "on_the_relaxed_bare_face": "each element's outermost atom lies at a depth of 0.0 Å for O, 1.1 Å for S and 1.2 Å for Ca", "hse06_gap_eV": 8.22, "r2scan_rvv10_gap_without_spin_orbit_coupling_eV": 6.95, "spin_orbit_coupling_included": false, "bare_ionisation_energy_eV": 8.82, "bare_electron_affinity_eV": 0.61}, "film": {"formula": "Ag2GeS3", "space_group": "Cmc2_1", "lattice_lengths_A": [11.71, 6.995, 6.43], "face": "(100)", "cells_in_the_ending": 1, "outer_planes_before_relaxing": "Ag₂S₂, Ge₂S₂ at 1.8 Å", "on_the_relaxed_bare_face": "each element's outermost atom lies at a depth of 0.0 Å for S, 0.6 Å for Ag and 1.9 Å for Ge", "note": "The lattice lengths are the unstrained crystal's, and the bare levels the strained film's.", "hse06_gap_eV": 1.62, "r2scan_rvv10_gap_without_spin_orbit_coupling_eV": 0.92, "spin_orbit_coupling_included": true, "bare_ionisation_energy_eV": 6.08, "bare_electron_affinity_eV": 4.46}, "fit": "1 cell of Ag₂GeS₃(100) on 1 of CaSO₄(100), with [001] along [010], in 43.1 Å² and 120 atoms; the film is strained by −0.3% and −3.9% in the plane and +2.5% along its normal", "values": {"valence_offset_eV": 2.84, "conduction_offset_eV": -3.76, "work_of_separation_J_per_m2": 0.26, "shortest_distance_across_A": 2.74, "interface_dipole_eV": 0.09, "alignment": "straddling (type I), with the lower conduction edge in Ag₂GeS₃ and the higher valence edge in Ag₂GeS₃"}, "standard_errors": {}, "definitions": {"valence_offset_eV": "The film's valence edge less the substrate's.", "conduction_offset_eV": "The film's conduction edge less the substrate's.", "work_of_separation_J_per_m2": "The energy to part the interface into two relaxed slabs, with the film still strained.", "shortest_distance_across_A": "The shortest distance between an atom of the substrate and one of the film.", "interface_dipole_eV": "How far joining raises the film's levels against the substrate's, from where a common vacuum level puts them."}, "search": ["the learned potential PET-MAD, with D3's dispersion, relaxed 32 placings, and has a work of separation of 0.28 J/m² for this one", "CaSO₄ ends, before relaxing and in one cell of its face, in O₂, Ca₂S₂O₄ at 1.2 Å, O₂ at 2.4 Å", "Ag₂GeS₃ ends, before relaxing and in one cell of its face, in Ag₂S₂, Ge₂S₂ at 1.8 Å"], "other_endings": [], "bonding": "shortest distance across 2.74 Å (Ag–O, the film's atom first); contacts within 1.17 times their covalent radii and 0.7 Å of both atoms' shortest: none", "structure": {"cell_A": [[6.18, 0.0, 0.0], [0.0, 6.971, 0.0], [0.0, 0.0, 57.6]], "symbols": "O O Ca Ca S S O O O O O O O O Ca Ca S S O O O O O O O O Ca Ca S S O O O O O O O O Ca Ca S S O O O O O O O O Ca Ca S S O O O O O O O O Ca Ca S S O O O O O O S S Ag Ag Ge Ge S S Ag Ag S S S S Ag Ag Ge Ge S S Ag Ag S S S S Ag Ag Ge Ge S S Ag Ag S S S S Ag Ag Ge Ge S S Ag Ag S S", "substrate_atoms": 72, "positions_from_the_learned_potential_A": [[0.05, 5.23, 6.87], [6.13, 1.75, 6.86], [4.07, 1.74, 8.11], [2.11, 5.23, 8.11], [0.93, 1.75, 7.93], [5.25, 5.23, 7.94], [4.33, 4.06, 7.88], [1.85, 2.92, 7.88], [1.85, 0.57, 7.87], [4.33, 6.4, 7.88], [0.19, 1.74, 9.23], [6.0, 5.23, 9.23], [3.03, 5.23, 10.32], [3.15, 1.74, 10.32], [0.92, 1.74, 11.49], [5.26, 5.23, 11.49], [4.03, 1.74, 11.51], [2.15, 5.23, 11.51], [1.27, 4.05, 11.5], [4.91, 2.93, 11.5], [4.91, 0.56, 11.5], [1.27, 6.41, 11.5], [3.16, 1.74, 12.7], [3.02, 5.23, 12.7], [6.11, 5.23, 13.8], [0.07, 1.74, 13.8], [4.01, 1.74, 14.99], [2.17, 5.23, 14.99], [0.94, 1.74, 14.99], [5.24, 5.23, 14.99], [4.36, 4.05, 14.99], [1.82, 2.92, 14.99], [1.82, 0.56, 14.99], [4.36, 6.41, 14.99], [0.07, 1.74, 16.17], [6.11, 5.23, 16.17], [3.02, 5.23, 17.27], [3.16, 1.74, 17.27], [0.92, 1.74, 18.46], [5.26, 5.23, 18.46], [4.03, 1.74, 18.46], [2.15, 5.23, 18.46], [1.27, 4.05, 18.46], [4.91, 2.92, 18.46], [4.91, 0.56, 18.46], [1.27, 6.41, 18.46], [3.16, 1.74, 19.65], [3.02, 5.23, 19.65], [6.11, 5.23, 20.74], [0.07, 1.74, 20.74], [4.01, 1.74, 21.91], [2.17, 5.23, 21.94], [0.94, 1.74, 21.93], [5.25, 5.23, 21.94], [4.36, 4.05, 21.95], [1.82, 2.93, 21.95], [1.82, 0.56, 21.95], [4.36, 6.41, 21.95], [0.05, 1.74, 23.13], [6.13, 5.23, 23.13], [2.91, 5.24, 24.22], [3.28, 1.73, 24.19], [0.98, 1.71, 25.31], [5.22, 5.2, 25.35], [4.05, 1.7, 25.46], [2.16, 5.19, 25.5], [1.24, 4.02, 25.52], [4.95, 2.88, 25.57], [4.96, 0.53, 25.52], [1.24, 6.37, 25.61], [3.06, 1.67, 26.55], [3.14, 5.16, 26.58], [1.72, 6.3, 50.74], [4.83, 3.04, 50.72], [3.86, 5.2, 50.18], [0.8, 4.11, 50.16], [4.25, 2.2, 48.8], [1.15, 0.15, 48.81], [1.96, 2.27, 48.73], [5.04, 0.07, 48.74], [1.07, 3.87, 46.88], [4.15, 5.45, 46.89], [4.86, 3.11, 46.91], [1.76, 6.21, 46.91], [1.64, 2.62, 44.68], [4.72, 6.7, 44.68], [4.09, 2.12, 44.67], [1.0, 0.23, 44.67], [4.19, 5.76, 42.79], [1.1, 3.55, 42.79], [1.89, 5.69, 42.79], [4.98, 3.62, 42.8], [1.0, 0.24, 40.91], [4.1, 2.11, 40.91], [4.73, 6.69, 40.91], [1.65, 2.63, 40.9], [1.64, 6.1, 38.68], [4.72, 3.21, 38.68], [4.09, 5.6, 38.67], [1.0, 3.71, 38.66], [4.19, 2.28, 36.79], [1.1, 0.06, 36.79], [1.89, 2.2, 36.78], [4.98, 0.14, 36.79], [1.0, 3.73, 34.91], [4.1, 5.59, 34.91], [4.73, 3.2, 34.9], [1.65, 6.11, 34.9], [1.75, 2.75, 32.67], [4.87, 6.59, 32.68], [4.15, 1.97, 32.68], [1.09, 0.4, 32.7], [4.28, 5.67, 30.79], [1.11, 3.65, 30.79], [1.98, 5.77, 30.86], [5.0, 3.53, 30.78], [0.92, 0.64, 29.41], [3.71, 1.62, 29.12], [4.94, 6.54, 28.91], [1.67, 2.9, 28.84]], "relaxed_positions_A": [[0.05, 5.23, 6.87], [6.13, 1.75, 6.86], [4.07, 1.74, 8.11], [2.11, 5.23, 8.11], [0.93, 1.75, 7.93], [5.25, 5.23, 7.94], [4.33, 4.06, 7.88], [1.85, 2.92, 7.88], [1.85, 0.57, 7.87], [4.33, 6.4, 7.88], [0.19, 1.74, 9.23], [6.0, 5.23, 9.23], [3.03, 5.23, 10.32], [3.15, 1.74, 10.32], [0.92, 1.74, 11.49], [5.26, 5.23, 11.49], [4.03, 1.74, 11.51], [2.15, 5.23, 11.51], [1.27, 4.05, 11.5], [4.91, 2.93, 11.5], [4.91, 0.56, 11.5], [1.27, 6.41, 11.5], [3.16, 1.74, 12.7], [3.02, 5.23, 12.7], [6.11, 5.23, 13.8], [0.07, 1.74, 13.8], [4.01, 1.74, 14.99], [2.17, 5.23, 14.99], [0.94, 1.74, 14.99], [5.24, 5.23, 14.99], [4.36, 4.05, 14.99], [1.82, 2.92, 14.99], [1.82, 0.56, 14.99], [4.36, 6.41, 14.99], [0.07, 1.74, 16.17], [6.11, 5.23, 16.17], [3.02, 5.23, 17.27], [3.16, 1.74, 17.27], [0.92, 1.74, 18.46], [5.26, 5.23, 18.46], [4.03, 1.74, 18.46], [2.15, 5.23, 18.46], [1.27, 4.05, 18.46], [4.91, 2.92, 18.46], [4.91, 0.56, 18.46], [1.27, 6.41, 18.46], [3.16, 1.74, 19.65], [3.02, 5.23, 19.65], [6.11, 5.23, 20.74], [0.07, 1.74, 20.74], [4.02, 1.74, 21.92], [2.17, 5.23, 21.95], [0.95, 1.75, 21.93], [5.24, 5.23, 21.94], [4.35, 4.05, 21.95], [1.83, 2.93, 21.93], [1.83, 0.56, 21.94], [4.35, 6.41, 21.94], [0.07, 1.75, 23.13], [6.11, 5.24, 23.13], [2.91, 5.25, 24.21], [3.29, 1.74, 24.18], [0.98, 1.7, 25.34], [5.21, 5.18, 25.39], [4.05, 1.69, 25.45], [2.15, 5.18, 25.5], [1.23, 4.01, 25.49], [4.95, 2.87, 25.57], [4.97, 0.52, 25.48], [1.23, 6.35, 25.61], [3.07, 1.64, 26.53], [3.12, 5.13, 26.58], [1.77, 6.29, 50.67], [4.87, 3.04, 50.65], [3.9, 5.19, 50.11], [0.85, 4.11, 50.1], [4.3, 2.2, 48.74], [1.2, 0.14, 48.74], [2.0, 2.26, 48.66], [5.08, 0.07, 48.68], [1.11, 3.87, 46.82], [4.2, 5.44, 46.82], [4.9, 3.1, 46.84], [1.8, 6.21, 46.84], [1.68, 2.61, 44.61], [4.77, 6.69, 44.61], [4.14, 2.11, 44.6], [1.04, 0.22, 44.6], [4.23, 5.76, 42.73], [1.14, 3.54, 42.73], [1.93, 5.68, 42.72], [5.02, 3.62, 42.73], [1.04, 0.24, 40.85], [4.14, 2.1, 40.85], [4.77, 6.68, 40.84], [1.69, 2.62, 40.84], [1.68, 6.1, 38.61], [4.77, 3.21, 38.61], [4.14, 5.6, 38.6], [1.04, 3.71, 38.6], [4.23, 2.27, 36.73], [1.14, 0.06, 36.72], [1.93, 2.2, 36.72], [5.02, 0.14, 36.73], [1.04, 3.72, 34.84], [4.14, 5.59, 34.84], [4.77, 3.2, 34.84], [1.69, 6.11, 34.83], [1.74, 2.71, 32.59], [4.85, 6.62, 32.6], [4.18, 2.02, 32.63], [1.1, 0.34, 32.66], [4.28, 5.69, 30.71], [1.11, 3.64, 30.72], [1.98, 5.75, 30.79], [5.0, 3.55, 30.72], [0.93, 0.6, 29.4], [3.77, 1.71, 29.18], [4.91, 6.57, 28.82], [1.64, 2.86, 28.77]], "largest_force_eV_per_A": 0.044}, "run_times": ["structure search with the learned potential PET-MAD and D3 (120 atoms): 382 s on 16 vCPUs (AMD EPYC).", "r²SCAN+rVV10 potentials and edges of a bulk crystal in our DFT code, 2 runs (12 atoms): 5 to 7 s each on 16 vCPUs (AMD EPYC).", "HSE06 band edges of a bulk crystal in our DFT code, 2 runs (12 atoms): 8 to 14 s each on 16 vCPUs (AMD EPYC).", "r²SCAN+rVV10 relaxation of a slab in our DFT code, 3 runs (48 to 120 atoms): 68 to 472 s each on 16 vCPUs (Intel Xeon).", "r²SCAN+rVV10 single point of a slab in our DFT code, 3 runs (48 to 120 atoms): 63 to 268 s each on 16 vCPUs (Intel Xeon)."]}